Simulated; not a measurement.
{"formula": "CuP15", "space_group": "P-1", "property": "effective masses", "method": {"name": "r²SCAN+rVV10 without spin–orbit coupling or phonons, as the bare bands' conductivity masses, averaged over each edge's carriers at 300 K", "program": "The DFT code and BoltzTraP2 26.3.1", "known_error": "In our tests against HSE06 with spin–orbit coupling, r²SCAN's mean masses were 8% off for the electrons of 12 semiconductors and 13% off for the holes of nine, which were mostly too light."}, "notes": ["A carrier's mass is the harmonic mean over directions.", "The distance to the next band is the least at one k-point, among the states within 0.1 eV of the edge.", "The calculated cell is nearly 3 copies of a smaller one. That folds the bands, so the next band can be the same one, brought from another wavevector.", "The remaining notes are on the crystal's structure and ground state.", "The gap in r²SCAN+rVV10 is typically 20 to 30% too narrow, by our tests."], "structure": {"cell": {"a": 6.981, "b": 8.866, "c": 10.96, "alpha": 101.86, "beta": 97.26, "gamma": 105.4}, "sites": [["Cu", "2i", 0.129, 0.2741, 0.4928], ["P", "2i", 0.0593, 0.4493, 0.2167], ["P", "2i", 0.0404, 0.8353, 0.3623], ["P", "2i", 0.1047, 0.658, 0.6455], ["P", "2i", 0.111, 0.2277, 0.841], ["P", "2i", 0.161, 0.837, 0.0756], ["P", "2i", 0.1881, 0.0902, 0.1617], ["P", "2i", 0.1862, 0.4904, 0.8987], ["P", "2i", 0.2466, 0.6822, 0.3429], ["P", "2i", 0.2557, 0.0893, 0.3668], ["P", "2i", 0.2947, 0.8848, 0.7806], ["P", "2i", 0.3278, 0.5299, 0.6034], ["P", "2i", 0.4063, 0.7825, 0.205], ["P", "2i", 0.4457, 0.5481, 0.8], ["P", "2i", 0.4755, 0.1925, 0.1055], ["P", "2i", 0.4592, 0.9913, 0.6473]], "relaxed_in": "r²SCAN+rVV10", "starting_structure": "a guess, made by putting other elements into another crystal's structure, and relaxing or resizing it with learned potentials"}, "values": {"electron_mass_mₑ": 1.1, "electron_masses_by_direction_mₑ": {"at 17° from [110]": 0.91, "at 20° from [1−10]": 1.2, "at 2° from c": 1.4}, "electron_mass_within_layers_mₑ": 1.0, "electron_density_of_states_mass_mₑ": 2.8, "effective_density_of_conduction_states_at_300_K_per_cm3": 1.2e+20, "distance_to_the_next_conduction_band_eV": 0.0, "hole_mass_mₑ": 1.2, "hole_masses_by_direction_mₑ": {"at 30° from [11−1]": 0.58, "at 20° from [1−10]": 2.2, "at 13° from [101]": 3.5}, "hole_mass_within_layers_mₑ": 0.98, "hole_density_of_states_mass_mₑ": 2.5, "effective_density_of_valence_states_at_300_K_per_cm3": 9.9e+19, "distance_to_the_next_valence_band_eV": 0.02}, "ground_state": {"method": "r²SCAN+rVV10", "program": "dft", "energy_above_hull_meV_per_atom": 30, "magnetic_order": "none"}, "run_times": {"this_property": ["r²SCAN+rVV10 single point with band energies, 6 runs (32 atoms, 16 k-points): from 9 s (bands at 2 k-points) to 70 s (bands at 320 k-points) on 16 vCPUs (AMD EPYC), summing to 4.1 min.", "BoltzTraP2, band interpolation and Boltzmann transport (32 atoms, 8 bands, 552 irreducible k-points): 8 s on 4 vCPUs (AMD EPYC).", "Together these used 66 vCPU-minutes."]}}